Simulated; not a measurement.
{"series": "Ions by the loss of I from BF₃₋ₙIₙ, in the gas", "what_changes": "the number of F ligands that I replaces, n", "about": "These values are gathered from the members' own records, and the series may have further members that aren't given here. A pair of members is compared in the methods that have both. The methods disagree on it if two put it in opposite orders, each by more than any stated margin, and it's otherwise too close to tell if one is within that margin. Signs are counted likewise. A percentage is null where the mean size is within the margin. Agreement between methods doesn't show that they're right.", "quantities": [{"quantity": "the threshold at 0 K of dissociative attachment, with the electron on what is lost, in eV", "methods_and_checks": ["A threshold is the least energy that an electron has to bring for the parts at rest, with no barrier or resonance calculated, and a negative one means that the step gives out energy. Single points in PySCF, in a triple-zeta basis with diffuse functions (quadruple zeta for CCSD(T)), on ωB97X-D3(BJ) structures, with a shared spin–orbit shift and, unless the value is vertical, zero-point energy. A member may never have been made. Each ion has the lowest form that any start reached. Other isomers weren't searched for, and may lie lower. Thresholds of attachment aren't checked against measurements."], "members": [{"member": "e⁻ + BF2I → BF2 + I⁻", "ωB97M-V": 0.6, "PBE0-D3(BJ)": 0.54, "r²SCAN-D4": 0.43, "B2GP-PLYP-D3(BJ)": 0.54, "CCSD(T)": 0.54}, {"member": "e⁻ + BFI2 → BFI + I⁻", "ωB97M-V": 0.46, "PBE0-D3(BJ)": 0.42, "r²SCAN-D4": 0.28, "B2GP-PLYP-D3(BJ)": 0.44, "CCSD(T)": 0.38}], "agreement": {"margin": 0.05, "all methods": {"on_each_member's_sign": {"agree": 2, "disagree": 0}, "on_each_pair's_order": {"agree": 1, "disagree": 0}}, "PBE0-D3(BJ) against ωB97M-V": {"on_each_member's_sign": {"agree": 2, "disagree": 0}, "on_each_pair's_order": {"agree": 1, "disagree": 0}, "mean_difference": -0.05, "mean_absolute_difference_as_percent_of_the_mean_size": 9.4, "mean_absolute_difference_in_changes_between_members_as_percent_of_their_mean_size": 14.3}, "r²SCAN-D4 against ωB97M-V": {"on_each_member's_sign": {"agree": 2, "disagree": 0}, "on_each_pair's_order": {"agree": 1, "disagree": 0}, "mean_difference": -0.175, "mean_absolute_difference_as_percent_of_the_mean_size": 33.0, "mean_absolute_difference_in_changes_between_members_as_percent_of_their_mean_size": 7.1}, "B2GP-PLYP-D3(BJ) against ωB97M-V": {"on_each_member's_sign": {"agree": 2, "disagree": 0}, "on_each_pair's_order": {"agree": 1, "disagree": 0}, "mean_difference": -0.04, "mean_absolute_difference_as_percent_of_the_mean_size": 7.5, "mean_absolute_difference_in_changes_between_members_as_percent_of_their_mean_size": 28.6}, "CCSD(T) against ωB97M-V": {"on_each_member's_sign": {"agree": 2, "disagree": 0}, "on_each_pair's_order": {"agree": 1, "disagree": 0}, "mean_difference": -0.07, "mean_absolute_difference_as_percent_of_the_mean_size": 13.2, "mean_absolute_difference_in_changes_between_members_as_percent_of_their_mean_size": 14.3}}}]}